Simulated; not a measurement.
{"material": "Pnnm CuSe₂(010) on Fd-3m Ca₂Nb₂O₇(110)", "family": "metals on semiconductors and insulators", "design": {"substrate": "Ca2Nb2O7", "film": "CuSe2", "fit": 1}, "method": "One abrupt interface between two stoichiometric slabs in vacuum, at 0 K, with the film strained to the substrate. Indices are on the axes of each space group's standard setting. Each crystal was relaxed beforehand in r²SCAN+rVV10 in VASP. The learned potential PET-MAD ranked its faces and endings, and with D3 chose the arrangement, and but for magnetic metals and some other magnets set the film's thinning and inner displacements and each slab's far face, which DFT holds as they are. r²SCAN+rVV10 in our DFT code (PAW, 480 eV, dipole correction) relaxed up to 6 Å on each side of the interface, and the same atoms of each slab alone, for up to three pairs of endings. The values are those of the pair with the highest work of separation less the cost of its two cuts, which is the potential's less what the bare slabs gain in DFT. Band edges are those of the unstrained bulk crystals in HSE06, plus any spin–orbit shift from r²SCAN in VASP, lined up by the atoms' potentials in each slab's middle, and followed to the interface along any field there.", "check_against_measurements": {"summary": "The barriers were compared with published measurements on 249 pairs, whatever face was measured and with a pair's two barriers related by its measured gap, and were 0.45 eV off for electrons and 0.53 for holes (root mean square), with the largest misses on wide gaps. Their differences between two substrates under one metal beat predicting none, though for electrons only narrowly without the gaps of over 5 eV, but those between two metals on one substrate didn't: they were 0.44 eV off against 0.38, though 70% of those measured at 0.2 eV or more had the right sign. The works were compared with those of 62 pairs, mostly from liquid drops on ceramics or glass and then raised by 28% (the median by which the solid metals' calculated surface energies exceed their liquids' measured surface tensions), and were 0.76 J/m² too high on average, most of all on nitrides, SiC and diamond, and their differences were worse than predicting none (1.04 against 0.54 J/m²). The dipole is unchecked. Where two metals' barriers were calculated to differ by 0.65 eV or more, the measured difference was typically a third of that, so a ranking of metals is the calculation's, and may not hold in real contacts. The 25 electron barriers that were calculated at 0.6 eV or less, with 1.5 eV or more for holes, were 0.5 eV too low on average. About a fifth of the library was added after this comparison: most of its magnets, ordered alloys and semimetals, every crystal of over 24 atoms, and those with Pr, Nd or a noble gas. Eleven electron barriers with those metals, seven of them Cr's, were then 0.77 eV off, or 0.43 without Cr on BN, which was 2.2 eV too low. Three more were stopped unfinished.", "properties": {"electron barrier": {"bar": "missed, with an error in a change of substrate of 0.63 eV, against a bar of 0.40 and 1.31 for predicting no change", "least_change_taken_as_resolved": "0.65 eV"}, "hole barrier": {"bar": "missed, with an error in a change of substrate of 0.80 eV, against a bar of 0.40 and 1.71 for predicting no change", "least_change_taken_as_resolved": "0.8 eV"}}, "failed": {"a barrier's change between two metals on one substrate": "an error of 0.44 eV, against a bar of 0.40 and 0.38 for predicting no change", "work of separation": "an error in a change of 1.04 J/m², against a bar of 0.45 and 0.54 for predicting no change"}}, "known_limit": "Against measurements of liquid metals on crystals with a gap, this method's works of separation did worse than predicting no change. They are those of ideal, clean faces, and can be many times the measured ones, above all on diamond, SiC and nitrides. Our DFT code often warns that a k-mesh, which is shifted off Γ, lacks the crystal's symmetry. For 107 bulk crystals with that warning, the HSE06 gaps were within 0.1 eV of VASP's. Its effect on the slabs is untested.", "warnings": ["Nothing tests how far the two crystals would react in time, or whether this interface could be grown. Other faces, endings or oxygen contents can give very different values."], "caution": "Some of these results are doubtful; see the notes after them.", "substrate": {"formula": "Ca2Nb2O7", "space_group": "Fd-3m", "lattice_lengths_A": [10.415, 10.415, 10.415], "face": "(110)", "cells_in_the_ending": 1, "outer_planes_before_relaxing": "O₂, CaNb at 0.4 Å, O₂ at 0.8 Å, Ca₂Nb₂O₆ at 2.3 Å (the cut goes through a plane of O₄, and leaves it partly filled, with O₂)", "on_the_relaxed_bare_face": "each element's outermost atom lies at a depth of 0.0 Å for O, 0.5 Å for Nb and 0.5 Å for Ca", "hse06_gap_eV": 2.93, "r2scan_rvv10_gap_without_spin_orbit_coupling_eV": 2.0, "spin_orbit_coupling_included": true, "bare_ionisation_energy_eV": 6.07, "bare_electron_affinity_eV": 3.14}, "film": {"formula": "CuSe2", "space_group": "Pnnm", "lattice_lengths_A": [5.006, 6.195, 3.737], "face": "(010)", "cells_in_the_ending": 1, "outer_planes_before_relaxing": "Se, Cu at 0.7 Å, Se at 1.4 Å", "on_the_relaxed_bare_face": "each element's outermost atom lies at a depth of 0.0 Å for Se and 0.9 Å for Cu", "note": "The lattice lengths are the unstrained crystal's, and the bare levels the strained film's.", "bare_work_function_eV": 5.26}, "fit": "4 cells of CuSe₂(010) on 1 of Ca₂Nb₂O₇(110), with [001] along [1-10], in 76.7 Å² and 158 atoms; the film is strained by +4.0% and −1.5% in the plane and −1.5% along its normal", "values": {"electron_barrier_eV": 1.37, "hole_barrier_eV": 1.56, "work_of_separation_J_per_m2": 0.48, "shortest_distance_across_A": 2.11, "interface_dipole_eV": 0.76}, "standard_errors": {}, "definitions": {"electron_barrier_eV": "The substrate's conduction edge less the Fermi level.", "hole_barrier_eV": "The Fermi level less the substrate's valence edge.", "work_of_separation_J_per_m2": "The energy to part the interface into two relaxed slabs, with the film still strained.", "shortest_distance_across_A": "The shortest distance between an atom of the substrate and one of the film.", "interface_dipole_eV": "How far joining raises the film's levels against the substrate's, from where a common vacuum level puts them."}, "search": ["the learned potential PET-MAD, with D3's dispersion, relaxed 32 placings, and has a work of separation of 0.50 J/m² for this one", "Ca₂Nb₂O₇ ends, before relaxing and in one cell of its face, in O₂, CaNb at 0.4 Å, O₂ at 0.8 Å, Ca₂Nb₂O₆ at 2.3 Å (the cut goes through a plane of O₄, and leaves it partly filled, with O₂)", "CuSe₂ ends, before relaxing and in one cell of its face, in Se, Cu at 0.7 Å, Se at 1.4 Å"], "other_endings": [], "bonding": "shortest distance across 2.11 Å (Cu–O, the film's atom first); contacts within 1.17 times their covalent radii and 0.7 Å of both atoms' shortest: Cu–O 2.6 per nm² at 2.11 Å, Se–Nb 1.3 per nm² at 2.82 Å, Se–Ca 2.6 per nm² at 2.98–3.40 Å", "structure": {"cell_A": [[7.365, 0.0, 0.0], [0.0, 10.415, 0.0], [0.0, 0.0, 44.8]], "symbols": "O O Ca Nb O O Ca Ca Nb Nb O O O O O O O O O O Ca Ca Nb Nb O O O O Ca Ca Nb Nb O O O O O O O O O O Ca Ca Nb Nb O O O O Ca Ca Nb Nb O O O O O O O O O O Ca Ca Nb Nb O O O O Ca Ca Nb Nb O O O O O O O O O O Ca Ca Nb Nb O O O O Ca Ca Nb Nb O O O O O O O O Ca Nb O O Se Cu Se Se Cu Se Se Cu Se Se Cu Se Se Cu Se Se Cu Se Se Cu Se Se Cu Se Se Cu Se Se Cu Se Se Cu Se Se Cu Se Se Cu Se Se Cu Se Se Cu Se Se Cu Se", "substrate_atoms": 110, "positions_from_the_learned_potential_A": [[5.86, 2.87, 6.69], [1.49, 2.87, 6.68], [3.67, 4.01, 7.24], [7.36, 3.79, 7.18], [1.39, 5.42, 7.45], [5.99, 5.42, 7.45], [1.87, 1.32, 8.89], [5.48, 1.32, 8.9], [1.74, 6.42, 9.01], [5.61, 6.42, 9.01], [3.68, 2.78, 8.96], [7.36, 0.31, 9.16], [0.0, 7.29, 8.92], [3.68, 6.15, 8.64], [0.0, 3.28, 8.99], [3.68, 10.12, 8.95], [1.47, 5.23, 10.4], [2.25, 7.93, 10.16], [5.12, 7.93, 10.17], [5.89, 5.23, 10.4], [0.0, 9.17, 10.7], [3.68, 3.81, 10.93], [7.36, 3.81, 10.88], [3.68, 9.24, 10.55], [5.9, 2.68, 11.19], [5.1, 0.07, 11.22], [2.26, 0.07, 11.22], [1.46, 2.67, 11.2], [5.52, 6.51, 12.63], [1.84, 6.51, 12.63], [5.52, 1.3, 12.63], [1.84, 1.3, 12.63], [0.0, 7.81, 12.63], [3.68, 5.21, 12.63], [3.68, 2.01, 12.63], [0.0, 0.6, 12.63], [3.68, 8.41, 12.63], [0.0, 4.61, 12.63], [5.1, 0.0, 14.05], [5.94, 2.6, 14.05], [1.42, 2.6, 14.05], [2.26, 0.0, 14.05], [3.68, 3.91, 14.47], [0.0, 9.11, 14.47], [3.68, 9.11, 14.47], [0.0, 3.91, 14.47], [2.26, 7.81, 14.89], [1.42, 5.21, 14.89], [5.94, 5.21, 14.89], [5.1, 7.81, 14.89], [1.84, 1.3, 16.31], [5.52, 1.3, 16.31], [1.84, 6.51, 16.31], [5.52, 6.51, 16.31], [3.68, 2.6, 16.31], [0.0, 0.0, 16.31], [0.0, 7.22, 16.31], [3.68, 5.8, 16.31], [0.0, 3.2, 16.31], [3.68, 9.82, 16.31], [1.42, 5.21, 17.73], [2.26, 7.81, 17.73], [5.1, 7.81, 17.73], [5.94, 5.21, 17.73], [0.0, 9.11, 18.15], [3.68, 3.91, 18.15], [0.0, 3.91, 18.15], [3.68, 9.11, 18.15], [5.94, 2.6, 18.57], [5.1, 0.0, 18.57], [2.26, 0.0, 18.57], [1.42, 2.6, 18.57], [5.47, 6.65, 19.92], [1.89, 6.65, 19.92], [5.56, 1.23, 19.95], [1.93, 1.27, 19.94], [7.36, 7.87, 20.02], [3.68, 5.27, 19.95], [3.69, 2.08, 19.96], [0.02, 0.65, 19.98], [3.68, 8.49, 19.98], [0.0, 4.63, 20.01], [5.09, 0.09, 21.41], [5.91, 2.64, 21.43], [1.45, 2.64, 21.42], [2.26, 0.09, 21.41], [3.69, 3.83, 21.64], [0.01, 9.2, 21.94], [3.68, 9.27, 22.1], [0.0, 3.77, 21.73], [2.24, 7.97, 22.36], [1.51, 5.24, 22.14], [5.86, 5.24, 22.14], [5.13, 7.97, 22.36], [1.88, 1.34, 23.7], [5.48, 1.34, 23.67], [1.76, 6.43, 23.5], [5.62, 6.44, 23.5], [3.68, 2.82, 23.66], [7.36, 0.32, 23.49], [0.0, 7.3, 23.65], [3.69, 6.24, 23.9], [7.36, 3.35, 23.69], [3.68, 10.12, 23.7], [1.44, 5.38, 25.02], [5.92, 5.38, 25.01], [3.68, 4.15, 25.34], [7.36, 3.91, 25.52], [5.9, 2.96, 26.16], [1.47, 2.95, 26.15], [1.84, 8.51, 38.12], [3.68, 9.94, 37.2], [1.84, 1.29, 36.86], [3.68, 9.0, 34.96], [1.84, 2.14, 34.35], [3.68, 0.5, 33.61], [1.85, 8.36, 31.97], [3.68, 10.0, 31.17], [1.84, 1.22, 30.47], [3.68, 9.12, 28.69], [1.75, 2.12, 28.04], [3.67, 0.63, 27.34], [1.84, 3.3, 38.12], [3.68, 4.73, 37.2], [1.84, 6.5, 36.86], [3.68, 3.79, 34.96], [1.84, 7.35, 34.35], [3.68, 5.71, 33.61], [1.87, 3.05, 31.94], [3.68, 4.73, 31.24], [1.84, 6.43, 30.68], [3.68, 3.91, 28.77], [1.83, 7.35, 28.46], [3.69, 5.99, 27.63], [5.52, 8.51, 38.12], [0.0, 9.94, 37.2], [5.52, 1.29, 36.86], [7.36, 9.0, 34.96], [5.52, 2.14, 34.35], [0.0, 0.5, 33.61], [5.52, 8.36, 31.97], [0.0, 10.0, 31.21], [5.52, 1.23, 30.47], [7.36, 9.02, 28.77], [5.59, 2.12, 28.05], [7.35, 0.43, 27.33], [5.52, 3.3, 38.12], [0.0, 4.73, 37.2], [5.52, 6.5, 36.86], [7.36, 3.79, 34.96], [5.52, 7.35, 34.35], [0.0, 5.71, 33.61], [5.5, 3.05, 31.94], [7.36, 4.75, 31.33], [5.52, 6.42, 30.68], [0.0, 3.83, 29.04], [5.54, 7.34, 28.46], [0.0, 5.74, 27.69]], "relaxed_positions_A": [[5.86, 2.87, 6.69], [1.49, 2.87, 6.68], [3.67, 4.01, 7.24], [7.36, 3.79, 7.18], [1.39, 5.42, 7.45], [5.99, 5.42, 7.45], [1.87, 1.32, 8.89], [5.48, 1.32, 8.9], [1.74, 6.42, 9.01], [5.61, 6.42, 9.01], [3.68, 2.78, 8.96], [7.36, 0.31, 9.16], [0.0, 7.29, 8.92], [3.68, 6.15, 8.64], [0.0, 3.28, 8.99], [3.68, 10.12, 8.95], [1.47, 5.23, 10.4], [2.25, 7.93, 10.16], [5.12, 7.93, 10.17], [5.89, 5.23, 10.4], [0.0, 9.17, 10.7], [3.68, 3.81, 10.93], [7.36, 3.81, 10.88], [3.68, 9.24, 10.55], [5.9, 2.68, 11.19], [5.1, 0.07, 11.22], [2.26, 0.07, 11.22], [1.46, 2.67, 11.2], [5.52, 6.51, 12.63], [1.84, 6.51, 12.63], [5.52, 1.3, 12.63], [1.84, 1.3, 12.63], [0.0, 7.81, 12.63], [3.68, 5.21, 12.63], [3.68, 2.01, 12.63], [0.0, 0.6, 12.63], [3.68, 8.41, 12.63], [0.0, 4.61, 12.63], [5.1, 0.0, 14.05], [5.94, 2.6, 14.05], [1.42, 2.6, 14.05], [2.26, 0.0, 14.05], [3.68, 3.91, 14.47], [0.0, 9.11, 14.47], [3.68, 9.11, 14.47], [0.0, 3.91, 14.47], [2.26, 7.81, 14.89], [1.42, 5.21, 14.89], [5.94, 5.21, 14.89], [5.1, 7.81, 14.89], [1.84, 1.3, 16.31], [5.52, 1.3, 16.31], [1.84, 6.51, 16.31], [5.52, 6.51, 16.31], [3.68, 2.6, 16.31], [0.0, 0.0, 16.31], [0.0, 7.22, 16.31], [3.68, 5.8, 16.31], [0.0, 3.2, 16.31], [3.68, 9.82, 16.31], [1.42, 5.21, 17.73], [2.26, 7.81, 17.73], [5.1, 7.81, 17.73], [5.94, 5.21, 17.73], [0.0, 9.11, 18.15], [3.68, 3.91, 18.15], [0.0, 3.91, 18.15], [3.68, 9.11, 18.15], [5.94, 2.6, 18.57], [5.1, 0.0, 18.57], [2.26, 0.0, 18.57], [1.42, 2.6, 18.57], [5.47, 6.65, 19.94], [1.89, 6.64, 19.94], [5.56, 1.23, 19.96], [1.92, 1.27, 19.96], [7.36, 7.86, 20.01], [3.68, 5.27, 19.95], [3.69, 2.06, 19.96], [0.01, 0.64, 19.98], [3.68, 8.49, 19.98], [0.0, 4.63, 20.01], [5.09, 0.08, 21.4], [5.92, 2.64, 21.42], [1.45, 2.65, 21.42], [2.27, 0.08, 21.41], [3.69, 3.83, 21.65], [0.01, 9.19, 21.93], [3.68, 9.24, 22.1], [0.0, 3.78, 21.75], [2.23, 7.95, 22.34], [1.51, 5.24, 22.16], [5.86, 5.24, 22.16], [5.14, 7.96, 22.34], [1.87, 1.35, 23.71], [5.49, 1.34, 23.69], [1.76, 6.43, 23.53], [5.61, 6.44, 23.53], [3.68, 2.82, 23.65], [7.36, 0.33, 23.46], [0.0, 7.29, 23.67], [3.68, 6.27, 23.92], [7.36, 3.35, 23.69], [3.68, 10.1, 23.69], [1.44, 5.34, 25.01], [5.92, 5.34, 25.0], [3.68, 4.13, 25.35], [7.36, 3.88, 25.54], [5.89, 2.91, 26.14], [1.47, 2.9, 26.13], [1.84, 8.51, 38.12], [3.68, 9.94, 37.21], [1.84, 1.29, 36.87], [3.68, 9.0, 34.97], [1.84, 2.14, 34.36], [3.68, 0.5, 33.62], [1.85, 8.36, 31.97], [3.68, 9.99, 31.19], [1.84, 1.22, 30.48], [3.68, 9.11, 28.67], [1.77, 2.13, 28.08], [3.68, 0.65, 27.37], [1.84, 3.3, 38.12], [3.68, 4.73, 37.21], [1.84, 6.5, 36.87], [3.68, 3.8, 34.97], [1.84, 7.35, 34.36], [3.68, 5.71, 33.62], [1.86, 3.06, 31.94], [3.68, 4.72, 31.25], [1.84, 6.41, 30.69], [3.68, 3.94, 28.74], [1.83, 7.37, 28.46], [3.68, 6.04, 27.63], [5.52, 8.51, 38.12], [-0.0, 9.94, 37.21], [5.52, 1.29, 36.87], [7.36, 9.0, 34.97], [5.52, 2.14, 34.36], [0.0, 0.5, 33.62], [5.51, 8.36, 31.97], [-0.0, 9.99, 31.24], [5.52, 1.22, 30.48], [7.36, 9.0, 28.82], [5.58, 2.14, 28.08], [7.36, 0.4, 27.37], [5.52, 3.3, 38.12], [-0.0, 4.73, 37.21], [5.52, 6.5, 36.87], [7.36, 3.8, 34.97], [5.52, 7.35, 34.36], [0.0, 5.71, 33.62], [5.5, 3.06, 31.94], [7.36, 4.74, 31.34], [5.52, 6.41, 30.69], [0.0, 3.84, 29.03], [5.53, 7.37, 28.46], [0.0, 5.74, 27.66]], "largest_force_eV_per_A": 0.057}, "notes_on_the_results": {"warnings": ["Ca₂Nb₂O₇'s bare levels, and so the dipole, are those of its partly filled plane, and may be far from a real surface's. So may the line-up, where the crystals hardly bond."]}, "run_times": ["structure search with the learned potential PET-MAD and D3 (158 atoms): 368 s on 16 vCPUs (AMD EPYC).", "r²SCAN+rVV10 potentials and edges of a bulk crystal in our DFT code (22 atoms): 12 s on 16 vCPUs (AMD EPYC).", "HSE06 band edges of a bulk crystal in our DFT code (22 atoms): 11 s on 60 vCPUs (AMD EPYC).", "r²SCAN+rVV10 relaxation of a slab in our DFT code, 3 runs (48 to 158 atoms): 49 to 502 s each on 16 vCPUs (Intel Xeon).", "r²SCAN+rVV10 single point of a slab in our DFT code, 3 runs (48 to 158 atoms): 57 to 537 s each on 16 vCPUs (Intel Xeon)."]}